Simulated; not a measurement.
{"film": "amorphous In–Ga oxide (In:Ga = 3:1)", "defect": "an added N₂ molecule", "series": "N₂ molecules in amorphous In–Ga oxide (In:Ga = 3:1), from site to site", "method": "Plane-wave PAW DFT in our DFT code, at the one k-point (¼, ¼, ¼) and at the film's own fixed lattice. r²SCAN found the structures, with the middle of a smooth cutoff at 330 eV in the searches and then at 540 eV. HSE06, DD-PBE0 and HISS are single points at those structures, at 510 eV. DD-PBE0 has 1/ε∞ = 0.255 of exact exchange, by the film's calculated ε∞, and HISS is a double range-separated hybrid. An even number of electrons was relaxed without spin, and then tested for a lower magnetic state in r²SCAN, but not in the hybrids. \"HSE06, relaxed\" is no single point, but has each structure converged again in HSE06. At each charge DFT relaxed starting structures about the site. Where a first round of those gave a form of the wanted sort, with an even number of electrons, a learned potential proposed more. The lowest form of that sort was taken, which needn't be the lowest in the cell. Where hops were searched, it then settled, step by step, into any lower minimum that it reaches with its charge kept, either over less than 0.2 eV or, if that minimum is no hop away, by a way no higher than its lowest hop. The film wasn't annealed about it. Only whole, neutral N₂ was searched. The first starts lay within about 3.5 Å of the chosen O, and were followed wherever they relaxed to. No dispersion correction was added, which would lower a molecule's energy in the film. Its turning and rattling are treated as harmonic vibrations, which is crude in a wide void. A formation energy counts from the free molecule at rest. The edges are from a 2×2×2 mesh through Γ. Electrons that spread over more than a quarter of the atoms are the band's, and give no value. Atoms' charges and spins, lengths and harmonic wavenumbers are r²SCAN's, the last with all but the defect's own atoms held. A free energy adds the ideal gases, those atoms' modes and an O₂'s spin states, less the chosen O's three modes for each O of the film that those atoms include or replace, and no other change in the film's vibrations or edges. To see whether the glass itself had relaxed, each of r²SCAN's forms was undone and relaxed, which can miss a gain. A form one hop away wasn't, and may include one. It's the end of a hop that was recorded, and others may end lower. In, Ga and Zn count as bonded to O, F or N within 2.65, 2.35 and 2.5 Å, and to Cl within 0.35 more. Two anions are bonded within 2.1 Å, or 2.3 with Cl. A metal's count of O leaves out an added O₂. Its bond to O is broken or made if it passes that length by 0.15 Å on both sides. Coordinates are in Å from the middle of the defect's anions, or from the O that has most of a lone hole, as are a form's distances to the chosen site and to other forms. The film's change leaves out any atom that is added or taken out, with its bonds.", "film's_making": "The film is modelled by 8 cubic, periodic and stoichiometric cells of 180 atoms, with no surface and no hydrogen of their own. A learned potential cooled each from a melt, at 10 K/ps from 1,900 to 700 K, at no pressure. r²SCAN relaxed the cells to zero pressure, though a cube keeps a shear stress of about 1 GPa, and aged them: it put a vacancy (neutral, and +2) or a proton at each O, or a hydride beside each metal atom, relaxed, undid that and relaxed again, and kept any form that was over 0.04 eV lower with no O–O or metal–metal bond. A wider search can still find lower ones. A sputtered or ALD film isn't made so, and its structure may differ.", "known_errors": "At 30 sites of ten such defects in three compositions, r²SCAN's search was repeated with up to twice the starts and other random shakes. Of their 55 forms, 51 kept their energy within 0.05 eV. The other four differed by 0.3 to 0.5 eV (20 to 35% of r²SCAN's mean gap), two each way, so a search can miss a lower form. In cells four times as large, relaxed again in r²SCAN at the lower cutoff and with no new search, 55 formation energies moved by 0.13 eV, and 39 levels by 0.12 (root mean squares; both about 9% of that gap). Those of charged added O, of two holes and of two trapped electrons moved by up to 0.5. At the same structures, 16 r²SCAN levels differed in VASP by 0.04 eV, and 47 formation energies by 0.08 (root mean squares; 3 and 6% of that gap).", "lab_check": "No energy or level of this defect in an amorphous film was compared with a measurement, so those and their trends with composition are unchecked.", "cell": {"atoms": "In54 Ga18 O108", "side_Å": 13.27, "film's_density_g/cm³": 6.51}, "site": "cell 1, site 112, an O that was chosen beside its cell's widest void", "cell's_gap_eV": {"r²SCAN": 1.26, "HSE06": 2.26, "DD-PBE0": 3.0, "HISS": 3.22, "HSE06, relaxed": 2.33}, "charges": [{"charge": "0", "starting_structures": "27", "it_is": "an N₂ molecule", "bonds": ["N–N at 1.097 Å"], "its_anions": [{"atom": "N", "its_metals_(and_how_many_O_each_has)": "none", "Bader_charge_e": -0.01}, {"atom": "N", "its_metals_(and_how_many_O_each_has)": "none", "Bader_charge_e": -0.11}], "from_the_chosen_site_Å": 2.49, "film's_change": {"furthest_move": "O by 0.29 Å"}, "atoms_within_3.5_Å_xyz": "N 0.26 -0.20 -0.44; N -0.26 0.20 0.44; O -2.28 -1.28 0.42; O -1.26 -0.15 -2.37; O 1.37 1.95 1.42; O -0.07 2.39 -1.42; O 2.76 -0.33 -0.10; In -0.59 -2.36 1.57; In 2.38 0.07 1.87; O 0.64 -2.98 0.00; O 0.92 -1.09 2.82; Ga -0.23 1.26 -2.89; In 2.23 -2.11 -1.21; In -2.69 0.36 1.88; O -2.99 1.40 -0.07; In 1.91 2.66 -0.60; In -3.13 -0.37 -1.33", "its_own_atoms'_wavenumbers_cm⁻¹": [2354, 355, 278, 215, 154, 141], "formation_energy_eV": {"r²SCAN": 1.18, "HSE06": 1.57, "DD-PBE0": 1.55, "HISS": 1.45, "HSE06, relaxed": 1.57}, "to_add_for_a_free_energy_eV": {"against": "1 bar of N₂", "100 °C": 0.62}}], "note_on_the_runs": "A run of rough relaxations has up to four, with the time of all and the steps of the longest.", "run_times": ["rough r²SCAN relaxations of a search, in our DFT code, 8 runs (180 to 182 atoms): 121 to 1,719 s each on 4 vCPUs (AMD EPYC, Intel Xeon).", "relaxations with a learned potential, and not DFT (182 atoms): 8 s on one shared H100.", "r²SCAN relaxation and single point, in our DFT code (182 atoms): 453 s on 8 vCPUs (Intel Xeon).", "single points in HSE06, DD-PBE0, HISS, with the search for lower states, in our DFT code (182 atoms): 61 s on one H100.", "HSE06 relaxation and single point, in our DFT code (182 atoms): 42 s on one H100.", "r²SCAN force constants by finite differences, in our DFT code, 2 runs (180 to 182 atoms): 426 to 529 s each on 8 vCPUs (AMD EPYC, Intel Xeon).", "the molecule N₂ in each method, with its modes, in our DFT code (2 atoms): 208 s on 8 vCPUs (AMD EPYC 9755).", "rough r²SCAN relaxations of a search, in our DFT code (180 atoms): 10 s on one H200.", "r²SCAN relaxation and single point, in our DFT code (180 atoms): 19 s on one H200.", "single points in HSE06, DD-PBE0, HISS, with the search for lower states, in our DFT code (180 atoms): 48 s on one H200.", "HSE06 relaxation and single point, in our DFT code (180 atoms): 31 s on one H200.", "single points in r²SCAN, HSE06, DD-PBE0, HISS, with the search for lower states, in our DFT code (180 atoms): 139 s on one H200.", "single points in HSE06, with the search for lower states, in our DFT code (180 atoms): 42 s on one H200."]}